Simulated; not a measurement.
{"material": "P6/mmm TaB₂(10-11) on F-43m BN(110)", "family": "metals on semiconductors and insulators", "design": {"substrate": "BN F-43m", "film": "TaB2", "fit": 1}, "method": "One abrupt interface between two stoichiometric slabs in vacuum, at 0 K, with the film strained to the substrate. Indices are on the axes of each space group's standard setting. Each crystal was relaxed beforehand in r²SCAN+rVV10 in VASP. The learned potential PET-MAD ranked its faces and endings, and with D3 chose the arrangement, and but for magnetic metals and some other magnets set the film's thinning and inner displacements and each slab's far face, which DFT holds as they are. r²SCAN+rVV10 in our DFT code (PAW, 480 eV, dipole correction) relaxed up to 6 Å on each side of the interface, and the same atoms of each slab alone, for up to three pairs of endings. The values are those of the pair with the highest work of separation less the cost of its two cuts, which is the potential's less what the bare slabs gain in DFT. Band edges are those of the unstrained bulk crystals in HSE06, plus any spin–orbit shift from r²SCAN in VASP, lined up by the atoms' potentials in each slab's middle, and followed to the interface along any field there.", "check_against_measurements": {"summary": "The barriers were compared with published measurements on 249 pairs, whatever face was measured and with a pair's two barriers related by its measured gap, and were 0.45 eV off for electrons and 0.53 for holes (root mean square), with the largest misses on wide gaps. Their differences between two substrates under one metal beat predicting none, though for electrons only narrowly without the gaps of over 5 eV, but those between two metals on one substrate didn't: they were 0.44 eV off against 0.38, though 70% of those measured at 0.2 eV or more had the right sign. The works were compared with those of 62 pairs, mostly from liquid drops on ceramics or glass and then raised by 28% (the median by which the solid metals' calculated surface energies exceed their liquids' measured surface tensions), and were 0.76 J/m² too high on average, most of all on nitrides, SiC and diamond, and their differences were worse than predicting none (1.04 against 0.54 J/m²). The dipole is unchecked. Where two metals' barriers were calculated to differ by 0.65 eV or more, the measured difference was typically a third of that, so a ranking of metals is the calculation's, and may not hold in real contacts. The 25 electron barriers that were calculated at 0.6 eV or less, with 1.5 eV or more for holes, were 0.5 eV too low on average. About a fifth of the library was added after this comparison: most of its magnets, ordered alloys and semimetals, every crystal of over 24 atoms, and those with Pr, Nd or a noble gas. Eleven electron barriers with those metals, seven of them Cr's, were then 0.77 eV off, or 0.43 without Cr on BN, which was 2.2 eV too low. Three more were stopped unfinished.", "properties": {"electron barrier": {"bar": "missed, with an error in a change of substrate of 0.63 eV, against a bar of 0.40 and 1.31 for predicting no change", "least_change_taken_as_resolved": "0.65 eV"}, "hole barrier": {"bar": "missed, with an error in a change of substrate of 0.80 eV, against a bar of 0.40 and 1.71 for predicting no change", "least_change_taken_as_resolved": "0.8 eV"}}, "failed": {"a barrier's change between two metals on one substrate": "an error of 0.44 eV, against a bar of 0.40 and 0.38 for predicting no change", "work of separation": "an error in a change of 1.04 J/m², against a bar of 0.45 and 0.54 for predicting no change"}}, "known_limit": "Against measurements of liquid metals on crystals with a gap, this method's works of separation did worse than predicting no change. They are those of ideal, clean faces, and can be many times the measured ones, above all on diamond, SiC and nitrides. Our DFT code often warns that a k-mesh, which is shifted off Γ, lacks the crystal's symmetry. For 107 bulk crystals with that warning, the HSE06 gaps were within 0.1 eV of VASP's. Its effect on the slabs is untested.", "warnings": ["Nothing tests how far the two crystals would react in time, or whether this interface could be grown. Other faces, endings or oxygen contents can give very different values."], "substrate": {"formula": "BN", "space_group": "F-43m", "lattice_lengths_A": [3.611, 3.611, 3.611], "face": "(110)", "cells_in_the_ending": 1, "outer_planes_before_relaxing": "BN, BN at 1.3 Å, BN at 2.6 Å", "on_the_relaxed_bare_face": "each element's outermost atom lies at a depth of 0.0 Å for N and 0.2 Å for B", "hse06_gap_eV": 5.79, "r2scan_rvv10_gap_without_spin_orbit_coupling_eV": 4.96, "spin_orbit_coupling_included": false, "bare_ionisation_energy_eV": 7.95, "bare_electron_affinity_eV": 2.16}, "film": {"formula": "TaB2", "space_group": "P6/mmm", "lattice_lengths_A": [3.082, 3.082, 3.31], "face": "(10-11)", "cells_in_the_ending": 1, "outer_planes_before_relaxing": "B, Ta at 0.3 Å, B at 0.7 Å, B at 2.1 Å", "on_the_relaxed_bare_face": "each element's outermost atom lies at a depth of 0.0 Å for B and 0.5 Å for Ta", "note": "The lattice lengths are the unstrained crystal's, and the bare levels the strained film's.", "bare_work_function_eV": 4.47}, "fit": "3 cells of TaB₂(10-11) on 4 of BN(110), with [2-1-1-3] along [1-1-2], in 36.9 Å² and 142 atoms; the film is strained by −2.0% and −4.3% in the plane and +1.4% along its normal", "values": {"electron_barrier_eV": 3.08, "hole_barrier_eV": 2.72, "work_of_separation_J_per_m2": 1.29, "shortest_distance_across_A": 1.59, "interface_dipole_eV": -0.77}, "standard_errors": {}, "definitions": {"electron_barrier_eV": "The substrate's conduction edge less the Fermi level.", "hole_barrier_eV": "The Fermi level less the substrate's valence edge.", "work_of_separation_J_per_m2": "The energy to part the interface into two relaxed slabs, with the film still strained.", "shortest_distance_across_A": "The shortest distance between an atom of the substrate and one of the film.", "interface_dipole_eV": "How far joining raises the film's levels against the substrate's, from where a common vacuum level puts them."}, "search": ["the learned potential PET-MAD, with D3's dispersion, relaxed 32 placings, and has a work of separation of 1.43 J/m² for this one", "BN ends, before relaxing and in one cell of its face, in BN, BN at 1.3 Å, BN at 2.6 Å", "TaB₂ ends, before relaxing and in one cell of its face, in B, Ta at 0.3 Å, B at 0.7 Å, B at 2.1 Å"], "other_endings": [], "bonding": "shortest distance across 1.59 Å (B–N, the film's atom first); contacts within 1.17 times their covalent radii and 0.7 Å of both atoms' shortest: B–N 5.4 per nm² at 1.59–1.64 Å, B–B 2.7 per nm² at 1.84 Å, Ta–N 5.4 per nm² at 2.21–2.34 Å, Ta–B 8.1 per nm² at 2.41–2.81 Å", "structure": {"cell_A": [[2.553, 3.611, 0.0], [-7.659, 3.611, 0.0], [0.0, 0.0, 40.32]], "symbols": "B N B N B N B N B N B N B N B N B N B N B N B N B N B N B N B N B N B N B N B N B N B N B N B N B N B N B N B N B N B N B N B N B N B N B N B N B N B N B N B N B N B N B N B N B Ta B B Ta B B Ta B B Ta B B Ta B B Ta B B Ta B B Ta B B Ta B B Ta B B Ta B B Ta B B Ta B B Ta B B Ta B B Ta B B Ta B B Ta B", "substrate_atoms": 88, "positions_from_the_learned_potential_A": [[-5.11, 7.03, 7.56], [-3.83, 6.38, 7.34], [-3.83, 5.41, 8.56], [-5.11, 4.53, 8.58], [-5.11, 3.61, 9.9], [-3.83, 6.32, 9.89], [-3.83, 5.42, 11.15], [-5.11, 4.51, 11.15], [-7.66, 3.61, 12.43], [-3.83, 6.32, 12.43], [-3.83, 5.42, 13.71], [-5.11, 4.51, 13.71], [-5.11, 3.61, 14.98], [-3.83, 6.32, 14.98], [-3.83, 5.42, 16.26], [-5.11, 4.51, 16.26], [-5.12, 3.61, 17.54], [-3.84, 6.32, 17.54], [-3.84, 5.41, 18.82], [-5.11, 4.51, 18.86], [-5.12, 3.55, 20.13], [-3.82, 6.28, 20.06], [-5.11, 3.42, 7.56], [-3.83, 2.76, 7.34], [-1.28, 5.41, 8.56], [-2.55, 4.53, 8.58], [-2.55, 3.61, 9.9], [-3.83, 2.71, 9.89], [-3.83, 1.81, 11.15], [-2.55, 4.51, 11.15], [-5.11, 3.61, 12.43], [-3.83, 2.71, 12.43], [-3.83, 1.81, 13.71], [-2.55, 4.51, 13.71], [-2.55, 3.61, 14.98], [-3.83, 2.71, 14.98], [-3.83, 1.81, 16.26], [-2.55, 4.51, 16.26], [-2.56, 3.61, 17.51], [-3.83, 2.72, 17.53], [-3.84, 1.81, 18.78], [-2.56, 4.54, 18.79], [-2.54, 3.55, 19.94], [-3.77, 2.67, 20.05], [-0.0, 3.42, 7.56], [1.28, 2.76, 7.34], [-6.38, 5.41, 8.56], [-0.0, 0.92, 8.58], [-5.11, 7.22, 9.9], [1.28, 2.71, 9.89], [-6.38, 5.42, 11.15], [0.0, 0.9, 11.15], [0.0, 3.61, 12.43], [1.28, 2.71, 12.43], [-6.38, 5.42, 13.71], [0.0, 0.9, 13.71], [2.55, 3.61, 14.98], [1.28, 2.71, 14.98], [-6.38, 5.42, 16.26], [0.0, 0.9, 16.26], [-5.1, 7.22, 17.52], [1.28, 2.7, 17.54], [-6.38, 5.38, 18.83], [0.01, 0.91, 18.82], [-5.08, 7.17, 20.04], [1.23, 2.8, 20.03], [-2.55, 3.42, 7.56], [-1.28, 2.76, 7.34], [-1.28, 1.8, 8.56], [-0.0, 4.53, 8.58], [0.0, 3.61, 9.9], [-1.28, 2.71, 9.89], [-1.28, 1.81, 11.15], [0.0, 4.51, 11.15], [-2.55, 3.61, 12.43], [-1.28, 2.71, 12.43], [-1.28, 1.81, 13.71], [0.0, 4.51, 13.71], [0.0, 3.61, 14.98], [-1.28, 2.71, 14.98], [-1.28, 1.81, 16.26], [0.0, 4.51, 16.26], [0.01, 3.6, 17.49], [-1.27, 2.71, 17.53], [-1.26, 1.8, 18.79], [0.0, 4.56, 18.79], [-0.02, 3.53, 19.83], [-1.27, 2.8, 19.99], [-4.69, 4.53, 32.98], [-2.42, 4.33, 32.54], [-4.36, 2.96, 32.59], [-2.68, 5.95, 30.89], [-4.63, 4.57, 30.55], [-6.55, 3.21, 30.2], [-3.22, 3.77, 28.81], [-2.59, 6.02, 28.46], [-4.51, 4.66, 28.1], [-5.4, 4.02, 26.7], [-3.07, 3.87, 26.35], [-4.99, 2.5, 26.0], [-3.34, 5.47, 24.61], [-5.27, 4.11, 24.26], [-2.93, 3.95, 23.89], [-3.85, 3.3, 22.53], [-3.28, 5.56, 22.18], [-5.13, 4.21, 21.83], [-2.99, 2.12, 32.98], [-0.72, 1.92, 32.54], [-0.1, 4.16, 32.59], [-0.98, 3.54, 30.89], [-2.93, 2.16, 30.55], [-2.3, 4.41, 30.2], [-1.51, 1.36, 28.81], [-0.88, 3.61, 28.46], [-2.81, 2.25, 28.1], [-1.15, 5.23, 26.7], [-1.37, 1.47, 26.36], [-0.75, 3.71, 26.01], [-1.64, 3.07, 24.61], [-3.56, 1.7, 24.24], [-1.27, 1.56, 23.89], [0.35, 4.52, 22.14], [-1.51, 3.16, 22.15], [-3.51, 1.94, 21.48], [1.26, 3.32, 32.98], [-4.12, 6.73, 32.54], [-6.06, 5.36, 32.59], [0.72, 1.13, 30.89], [1.33, 3.37, 30.55], [-0.6, 2.01, 30.2], [-4.92, 6.17, 28.81], [0.82, 1.2, 28.46], [1.45, 3.46, 28.1], [0.55, 2.82, 26.7], [-4.77, 6.28, 26.35], [-6.7, 4.92, 26.0], [0.05, 0.67, 24.64], [0.68, 2.94, 24.27], [-4.65, 6.36, 23.93], [-5.55, 5.71, 22.51], [0.16, 0.76, 22.33], [0.96, 2.94, 21.58]], "relaxed_positions_A": [[-5.11, 7.03, 7.56], [-3.83, 6.38, 7.34], [-3.83, 5.41, 8.56], [-5.11, 4.53, 8.58], [-5.11, 3.61, 9.9], [-3.83, 6.32, 9.89], [-3.83, 5.42, 11.15], [-5.11, 4.51, 11.15], [-7.66, 3.61, 12.43], [-3.83, 6.32, 12.43], [-3.83, 5.42, 13.71], [-5.11, 4.51, 13.71], [-5.11, 3.61, 14.98], [-3.83, 6.32, 14.98], [-3.83, 5.42, 16.26], [-5.11, 4.51, 16.26], [-5.12, 3.61, 17.55], [-3.84, 6.31, 17.54], [-3.85, 5.4, 18.85], [-5.11, 4.5, 18.86], [-5.11, 3.53, 20.14], [-3.8, 6.27, 20.08], [-5.11, 3.42, 7.56], [-3.83, 2.76, 7.34], [-1.28, 5.41, 8.56], [-2.55, 4.53, 8.58], [-2.55, 3.61, 9.9], [-3.83, 2.71, 9.89], [-3.83, 1.81, 11.15], [-2.55, 4.51, 11.15], [-5.11, 3.61, 12.43], [-3.83, 2.71, 12.43], [-3.83, 1.81, 13.71], [-2.55, 4.51, 13.71], [-2.55, 3.61, 14.98], [-3.83, 2.71, 14.98], [-3.83, 1.81, 16.26], [-2.55, 4.51, 16.26], [-2.56, 3.61, 17.52], [-3.83, 2.71, 17.53], [-3.84, 1.8, 18.8], [-2.57, 4.53, 18.8], [-2.55, 3.55, 19.93], [-3.77, 2.67, 20.06], [-0.0, 3.42, 7.56], [1.28, 2.76, 7.34], [-6.38, 5.41, 8.56], [-0.0, 0.92, 8.58], [-5.11, 7.22, 9.9], [1.28, 2.71, 9.89], [-6.38, 5.42, 11.15], [0.0, 0.9, 11.15], [0.0, 3.61, 12.43], [1.28, 2.71, 12.43], [-6.38, 5.42, 13.71], [0.0, 0.9, 13.71], [2.55, 3.61, 14.98], [1.28, 2.71, 14.98], [-6.38, 5.42, 16.26], [0.0, 0.9, 16.26], [-5.1, 7.21, 17.55], [1.28, 2.7, 17.55], [-6.39, 5.38, 18.86], [0.01, 0.9, 18.84], [-5.07, 7.18, 20.11], [1.23, 2.81, 20.05], [-2.55, 3.42, 7.56], [-1.28, 2.76, 7.34], [-1.28, 1.8, 8.56], [-0.0, 4.53, 8.58], [0.0, 3.61, 9.9], [-1.28, 2.71, 9.89], [-1.28, 1.81, 11.15], [0.0, 4.51, 11.15], [-2.55, 3.61, 12.43], [-1.28, 2.71, 12.43], [-1.28, 1.81, 13.71], [0.0, 4.51, 13.71], [0.0, 3.61, 14.98], [-1.28, 2.71, 14.98], [-1.28, 1.81, 16.26], [0.0, 4.51, 16.26], [0.01, 3.59, 17.5], [-1.28, 2.7, 17.53], [-1.25, 1.78, 18.82], [0.01, 4.55, 18.78], [-0.02, 3.52, 19.82], [-1.28, 2.8, 20.01], [-4.7, 4.48, 33.08], [-2.43, 4.28, 32.64], [-4.36, 2.91, 32.68], [-2.69, 5.9, 30.98], [-4.64, 4.53, 30.65], [-6.56, 3.16, 30.29], [-3.22, 3.72, 28.9], [-2.59, 5.97, 28.55], [-4.51, 4.61, 28.2], [-5.41, 3.98, 26.8], [-3.08, 3.82, 26.46], [-4.99, 2.46, 26.07], [-3.36, 5.42, 24.68], [-5.26, 4.07, 24.31], [-2.93, 3.91, 23.94], [-3.85, 3.25, 22.56], [-3.27, 5.52, 22.23], [-5.13, 4.18, 21.86], [-3.0, 2.07, 33.08], [-0.72, 1.87, 32.64], [-0.11, 4.11, 32.68], [-0.98, 3.5, 30.98], [-2.93, 2.12, 30.65], [-2.3, 4.37, 30.29], [-1.52, 1.31, 28.9], [-0.89, 3.56, 28.55], [-2.81, 2.21, 28.2], [-1.15, 5.18, 26.8], [-1.37, 1.41, 26.46], [-0.75, 3.66, 26.1], [-1.66, 3.02, 24.69], [-3.58, 1.64, 24.36], [-1.28, 1.51, 23.94], [0.38, 4.49, 22.18], [-1.49, 3.12, 22.18], [-3.53, 1.92, 21.5], [1.26, 3.28, 33.08], [-4.13, 6.69, 32.64], [-6.06, 5.32, 32.68], [0.72, 1.09, 30.98], [1.32, 3.32, 30.65], [-0.6, 1.96, 30.29], [-4.92, 6.13, 28.9], [0.81, 1.16, 28.55], [1.45, 3.41, 28.2], [0.55, 2.77, 26.8], [-4.77, 6.23, 26.45], [-6.7, 4.87, 26.07], [0.03, 0.62, 24.7], [0.67, 2.9, 24.37], [-4.66, 6.31, 23.98], [-5.57, 5.67, 22.56], [0.16, 0.71, 22.4], [0.95, 2.9, 21.61]], "largest_force_eV_per_A": 0.247}, "run_times": ["structure search with the learned potential PET-MAD and D3 (142 atoms): 625 s on 16 vCPUs (AMD EPYC).", "r²SCAN+rVV10 potentials and edges of a bulk crystal in our DFT code (2 atoms): 5 s on 16 vCPUs (AMD EPYC).", "HSE06 band edges of a bulk crystal in our DFT code (2 atoms): 6 s on 16 vCPUs (AMD EPYC).", "r²SCAN+rVV10 relaxation of a slab in our DFT code, 3 runs (54 to 142 atoms): 63 to 280 s each on 16 vCPUs (AMD EPYC).", "r²SCAN+rVV10 single point of a slab in our DFT code, 3 runs (54 to 142 atoms): 40 to 385 s each on 16 vCPUs (AMD EPYC)."]}